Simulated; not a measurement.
{"formula": "MnPd4Au", "space_group": "Cmmm", "property": "magnetocrystalline anisotropy and orbital moments", "method": {"name": "r²SCAN with spin–orbit coupling, in the projected form, by second variation, summed by tetrahedra", "program": "dft", "known_error": "On 20 ferromagnetic metals in our tests, given their measured structures and orders, it had the measured easy direction for 16 and the anisotropy constant within a factor of two for 10, but another order can reverse its sign. r²SCAN has no unique form for spins that can tilt. On 60 random magnets with small cells, in the DFT code but with smearing, older PAW data and coarser k-meshes, the spin–orbit part in its multicollinear form, which we trust less, differed from the projected form's by a median of 21%, and had the other sign for 6. In the projected form, second variation came within 10% of self-consistent runs for 56 of the 58 of those that had both."}, "notes": ["With so heavy an element, second variation can be a third off a self-consistent result.", "The anisotropy is for 0 K, and includes the dipolar energy. We haven't tested the orbital moments against measurements.", "An element's sites are numbered as they come in the structure.", "The remaining notes are on the crystal's structure and ground state.", "r²SCAN can give a metal moments that are too large, or that the real one lacks, and can choose the wrong order."], "structure": {"cell": {"a": 3.947, "b": 11.729, "c": 3.967}, "sites": [["Mn", "2a", 0, 0, 0], ["Pd", "4i", 0, 0.3347, 0], ["Pd", "4j", 0, 0.167, 0.5], ["Au", "2c", 0.5, 0, 0.5]], "relaxed_in": "r²SCAN", "starting_structure": "a guess, made by putting other elements into another crystal's structure, and relaxing or resizing it with learned potentials"}, "values": {"anisotropy_constant_MJ_per_m3": 0.31, "anisotropy_energy_meV_per_magnetic_atom": 0.18, "easy_axis": "a", "hard_axis": "c", "direction_is_clear_of_the_k_point_error": true, "orbital_moments_μB": {"spins along a": {"Mn": 0.017, "Pd1": 0.006}, "spins along b": {"Mn": 0.012, "Pd1": 0.0}}}, "ground_state": {"method": "r²SCAN", "program": "dft", "energy_above_hull_meV_per_atom": 4, "magnetic_order": "antiferromagnetic"}, "notes_on_the_results": {"notes": ["In the calculated order, spins are parallel out to 3.95 Å, and opposed in all of the Mn–Mn pairs at 3.97 Å and in all at 5.60 Å. The real crystal's pattern can be another.", "Spin–orbit coupling is added to the collinear state by second variation. In r²SCAN the spin moments within atomic spheres are Mn ±4.25, Pd1 ±0.06 μB.", "The easiest direction is a. Spins along b cost 0.179 meV per magnetic atom more, and along c, the hardest, 0.325. The barrier between the first two is K = 0.312 MJ/m³, to within about 0.020 from the k-points and how they are summed.", "In meV per magnetic atom, the energy along b less that along a is made of +0.151 from spin–orbit coupling in second variation with smearing, +0.003 from removing the smearing and +0.025 from the dipolar fields between the atoms (without a sample's shape). Half the change in each element's spin–orbit energy is Mn +0.014, Pd +0.023, Au +0.130. That splits what two elements cause together equally between them, and would add up to the first part if second order were exact.", "Orbital moments are means over a site's atoms, projected on orthogonalised (Löwdin) atomic orbitals, in second variation, and positive where parallel to the atom's spin.", "The dipolar part is summed over the spin density of the run without spin–orbit coupling. It leaves out each atom's field on itself, taking an atom to be all the points that lie nearest to it. With touching spheres as the atoms, it would be +0.024 meV per magnetic atom, in place of +0.025.", "In its projected form, r²SCAN sees the spin density only along the direction that is being tested, so a tilt of the spins away from that direction has no exchange field.", "The finest k-mesh has 2,400 points. The directions' energies are summed on it by tetrahedra, which have no smearing but converge more slowly with the k-mesh. The density, the spin and orbital moments and the elements' shares have a Gaussian smearing of 0.1 eV. The PAW data and the cutoff, of 528 eV, are the defaults of the DFT code."]}, "run_times": {"this_property": ["r²SCAN single point (12 atoms, 300 k-points, spin-polarised): 28 s on 8 vCPUs (Intel Xeon).", "NumPy and SciPy, dipolar sum over the spin density: 5 s on 8 vCPUs (Intel Xeon).", "r²SCAN single point with force-theorem magnetic anisotropy, continued from the converged state (12 atoms, 300 k-points, 2,400-point k-mesh for the non-self-consistent bands, spin-polarised): 9.0 min on 8 vCPUs (Intel Xeon).", "Together these used 77 vCPU-minutes."]}}